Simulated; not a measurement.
{"formula": "Zr2Ti3Ir", "space_group": "R-3m", "property": "plasma frequency and Fermi velocity", "method": {"name": "r²SCAN", "program": "The DFT code and BoltzTraP2 26.3.1", "known_error": "In our tests on 28 metals, its plasma frequencies missed the measured ones by 13% in the median and were mostly too high, most of all in the magnets Fe and FeSn, at 1.7 and 2.6 times the measured."}, "notes": ["BoltzTraP2 interpolated the bands from 580 irreducible k-points. The sums over the Fermi surface are at 300 K, without spin–orbit coupling. The plasma frequency is Drude's, unscreened. All electrons are taken to have one mean free path λ, which isn't calculated. Correlations that make electrons heavier are left out."], "caution": "The crystal's structure or ground state is in some doubt; see the notes after the results.", "values": {"plasma_frequency_eV": 2.98, "rms_fermi_velocity_1e5_m_per_s": 2.44, "resistivity_times_mean_free_path_1e-16_ohm_m2": 14.7, "lowest_plasma_frequency_eV": 2.84, "highest_plasma_frequency_eV": 3.24, "resistivity_times_mean_free_path_along_best_axis_1e-16_ohm_m2": 13.6, "resistivity_times_mean_free_path_along_worst_axis_1e-16_ohm_m2": 15.4}, "structure": {"cell": {"a": 5.592, "c": 12.179}, "sites": [["Zr", "6c", 0, 0, 0.3755], ["Ti", "9d", 0.5, 0, 0.5], ["Ir", "3a", 0, 0, 0]], "relaxed_in": "r²SCAN", "starting_structure": "a guess, made by putting other elements into another crystal's structure, and relaxing or resizing it with learned potentials"}, "ground_state": {"method": "r²SCAN", "program": "dft", "energy_above_hull_meV_per_atom": 0, "magnetic_order": "none"}, "notes_on_the_results": {"notes": ["The plasma frequency is 2.84 eV in the ab plane and 3.24 along c, with a root mean square of 2.98. On their own k-mesh, these sums have 1.05 states per eV and atom at the Fermi level.", "The resistivity times λ is 15.4 × 10⁻¹⁶ Ω m² in the ab plane and 13.6 along c, with a harmonic mean of 14.7.", "The remaining notes are on the crystal's structure and ground state.", "Learned potentials relaxed some other structures of this formula and put them higher, and DFT didn't calculate them, so one may still be lower."]}, "run_times": {"this_property": ["r²SCAN single point with band energies, 2 runs (6 atoms, 500 k-points): 12 s (bands at 85 k-points) and 23 s (bands at 231 k-points) on 4 vCPUs (AMD EPYC).", "r²SCAN single point with band energies, 3 runs (6 atoms, 500 k-points): from 9 s to 11 s (both of those: bands at 320 k-points) on 16 vCPUs (AMD EPYC), summing to 29 s.", "BoltzTraP2, band interpolation and Boltzmann transport, 3 runs (6 atoms, 5 bands): from 3 s (85 irreducible k-points) to 4 s (580 irreducible k-points) on 4 vCPUs (Intel Xeon), summing to 10 s.", "Together these used 11 vCPU-minutes."]}}